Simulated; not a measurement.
{"title": "A surface atom desorbs with its end groups (the surface: bare AlN(10-10); the earlier steps: 3 × HCl on one Al; what leaves with it: Cl₃; the atom: Al)", "sort": "a surface atom desorbs with its end groups", "series": [{"series": "A surface atom desorbs with its end groups (the earlier steps: 3 × HCl on one cation; what leaves with it: Cl₃)", "what_changes": "the surface and its site", "here": "bare AlN(10-10); Al"}, {"series": "A surface atom desorbs with its end groups (the surface: bare AlN(10-10); the earlier steps: 3 × HX on one Al; what leaves with it: X₃; the atom: Al)", "what_changes": "the halogen X", "here": "Cl"}], "method": "The structures were to be converged with r²SCAN+rVV10 on a slab, in the DFT code, after any search for them with a learned potential.", "no_result": "The step wasn't searched, since the product of the earlier step *AlCl₂ + *N + HCl(g) → *AlCl₂–Cl + *N–H rearranged as it relaxed. ", "run_times": ["search for the lowest product with the learned potential PET-MAD and D3(BJ), 5 runs (98 to 102 atoms): 135 to 275 s each on 16 vCPUs (AMD EPYC, Intel Xeon).", "r²SCAN+rVV10 relaxation, with the learned potential PET-MAD choosing the steps, 9 runs (96 to 102 atoms): 19 to 52 s each on 16 vCPUs (AMD EPYC).", "r²SCAN+rVV10 single point, with a search for lower electronic states, 9 runs (96 to 102 atoms): 24 to 32 s each on 16 vCPUs (AMD EPYC).", "r²SCAN+rVV10 relaxation of a molecule in the DFT code, with the learned potential PET-MAD choosing the steps (2 atoms): 11 s on 8 vCPUs (AMD EPYC).", "r²SCAN+rVV10 single point of a molecule in the DFT code, with a search for lower electronic states (2 atoms): 14 s on 8 vCPUs (AMD EPYC)."]}